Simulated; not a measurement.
{"formula": "InAt2", "space_group": "Pnna", "property": "relaxed structure and formation energy", "method": {"name": "r²SCAN+rVV10", "program": "our DFT code", "known_error": "On compounds with a large volume per atom in our tests, it missed measured formation enthalpies by 0.06 eV per atom and volumes by 1.7% on average."}, "notes": ["A learned potential took the relaxation's first steps, and DFT finished it. No distortion of lower symmetry was looked for, except any that an order of spins or orbitals brings, so the crystal may be unstable against one.", "The values with spin–orbit coupling rest on a further run, with no atom moved. All the others leave it out. In our tests on six compounds, our DFT code and VASP differed by 0.01 eV per atom on average in the coupling's effect on the formation energy.", "The hull is built from a list of measured and predicted phases of these elements, in the same method. Most of those were relaxed by a learned potential and then loosely by DFT, which in a few left the potential's cell as it was.", "A label such as In1 counts that element's sites, in the structure's order.", "Nearly all the compounds of At from which the hull is built are copies of like elements' compounds, so a missing competing phase is likelier than usual.", "Spin–orbit coupling, left out unless a result names it, is strong in At. In our r²SCAN tests it raised four astatides' formation energies by 0.2 eV per At atom, lowered KAtF₄'s by as much, and narrowed the astatides' gaps by up to 0.9 eV.", "Astatine has no stable isotope, so this crystal is radioactive.", "The gap in r²SCAN+rVV10 is typically 20 to 30% too narrow, by our tests.", "With spin–orbit coupling a gap in r²SCAN+rVV10 is usually too narrow, so it needn't be nearer the real one than the gap without."], "caution": "Some of these results are doubtful; see the notes after them.", "structure": {"cell": {"a": 8.564, "b": 11.044, "c": 11.376}, "sites": [["In", "4c", 0.25, 0, 0.1757], ["In", "4d", 0.6485, 0.25, 0.25], ["At", "8e", 0.0131, 0.5492, 0.8204], ["At", "8e", 0.1507, 0.6995, 0.4612]], "relaxed_in": "r²SCAN+rVV10", "before_relaxation": {"source": "a guess, made by putting other elements into another crystal's structure, with its cell estimated from like compounds, by learned potentials and a fit to DFT's volumes", "space_group": "Pnna", "cell": {"a": 8.594, "b": 11.222, "c": 11.679}, "sites": [["In", "4c", 0.25, 0, 0.1921], ["In", "4d", 0.6094, 0.25, 0.25], ["At", "8e", 0.0166, 0.5565, 0.8224], ["At", "8e", 0.17, 0.6944, 0.4554]]}}, "values": {"formation_energy_eV_per_atom": -0.409, "energy_above_hull_meV_per_atom": 8, "band_gap_eV": 1.26, "gap_is_direct": false, "least_direct_gap_eV": 1.28, "density_g_per_cm3": 6.6, "volume_Å3_per_atom": 44.83, "magnetic_order": "none", "formation_energy_with_spin_orbit_eV_per_atom": -0.327, "band_gap_with_spin_orbit_eV": 1.02, "least_direct_gap_with_spin_orbit_eV": 1.02, "dimensions_of_bonding": 3, "is_polar": false, "nearest_neighbours_Å": {"In–At": 2.83}, "neighbours": {"In1": "4 At (2 at 2.83 and 2 at 2.84 Å) [InAt₄ tetrahedron, angles 103 to 114°]", "In2": "8 At at 3.56 to 3.75 Å [InAt₈ triangular dodecahedron]", "At1": "3 In (1 at 2.84, 1 at 3.59 and 1 at 3.74 Å)", "At2": "3 In (1 at 2.83, 1 at 3.56 and 1 at 3.75 Å)"}, "lowest_mixture_of_other_formulas": [{"formula": "In2At3", "space_group": "P2_12_12_1", "share_of_atoms": 0.556, "formation_energy_eV_per_atom": -0.407, "structure_is_by_analogy": true}, {"formula": "InAt3", "space_group": "C2/m", "share_of_atoms": 0.444, "formation_energy_eV_per_atom": -0.417, "structure_is_by_analogy": true}], "energy_above_that_mixture_meV_per_atom": 2}, "notes_on_the_results": {"notes": ["The formation energy is relative to fcc In and solid At₂ (a calculated form, as the solid has never been made).", "The crystal lies 8 meV per atom above another structure of this formula, one built by analogy with a form of GaI₂, in space group R3c. That structure has a formation energy of −0.417 eV per atom and 44.6 Å³ per atom, and is listed with 36 atoms in its primitive cell. On its own mesh of k-points, that structure's gap is 1.6 eV in r²SCAN+rVV10.", "No moments survive from a start with parallel spins.", "The band gap is indirect, from a point near k = (0.39, 0, 0) to Γ. At their nearest, the two edges' k-points lie 0.29 Å⁻¹ apart. The least direct gap lies at Γ. Here k is in the reciprocal axes of the conventional cell.", "Its band edges weren't searched for again with spin–orbit coupling, so its gap with that may be too wide."]}, "run_times": {"relaxation_and_ground_state": ["The learned potential PET-MAD, first guess at the structure, which DFT may not use (24 atoms): 20 s on 4 vCPUs (Intel Xeon).", "Our DFT code, r²SCAN+rVV10 single point (24 atoms, 12 k-points, spin-polarised): 78 s on 16 vCPUs (Intel Xeon).", "Our DFT code, r²SCAN+rVV10 single point (24 atoms, 8 k-points): 2.1 min on 4 vCPUs (Intel Xeon).", "Our DFT code, r²SCAN+rVV10 relaxation, unconverged (24 atoms, 12 k-points, 31 steps): 18 min on 16 vCPUs (Intel Xeon).", "Our DFT code, r²SCAN+rVV10 relaxation, 2 runs (24 atoms): 95 s (12 k-points, 3 steps) and 1.9 min (54 k-points, 2 steps) on 16 vCPUs (Intel Xeon).", "Our DFT code, r²SCAN+rVV10 single point with band energies, 3 runs (24 atoms, 12 k-points): from 54 s (bands at 14 k-points) to 4.2 min (bands at 47 k-points) on 16 vCPUs (Intel Xeon), summing to 6.5 min.", "Our DFT code, r²SCAN+rVV10+SOC single point with band energies (24 atoms, 8 k-points, bands at 14 k-points): 20 min on 16 vCPUs (Intel Xeon).", "Together these used 13 vCPU-hours."]}}